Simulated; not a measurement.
{"film": "amorphous In–Ga oxide (In:Ga = 1:5)", "defect": "one H in an oxygen vacancy", "series": "Single H atoms in oxygen vacancies in amorphous In–Ga oxide (In:Ga = 1:5), from site to site", "method": "Plane-wave PAW DFT in our DFT code, at the one k-point (¼, ¼, ¼) and at the film's own fixed lattice. r²SCAN found the structures, with the middle of a smooth cutoff at 330 eV in the searches and then at 540 eV. HSE06, DD-PBE0 and HISS are single points at those structures, at 510 eV. DD-PBE0 has 1/ε∞ = 0.298 of exact exchange, by the film's calculated ε∞, and HISS is a double range-separated hybrid. An even number of electrons was relaxed without spin, and then tested for a lower magnetic state in r²SCAN, but in the hybrids only at saddles with a narrow gap. \"HSE06, relaxed\" is no single point, but has each structure converged again in HSE06. At each charge DFT relaxed starting structures about the site, and for a full shell that stayed there a learned potential proposed more. The lowest form at the site was taken, which needn't be the lowest in the cell. Where hops were searched, it then settled, step by step, into any lower minimum that it reaches with its electrons kept, either over less than 0.2 eV or, if that minimum is no hop away, by a way no higher than its lowest hop. Values are for the settled form unless they say otherwise. Only forms with the H on metal were searched, and a hydroxyl beside trapped electrons may lie lower. Further electrons count as the defect's if a metal within 4.2 Å of the H has a good share of them, so their trap may be a new bond beside it. Some starts at −1 moved metals or an O by 1 to 3 Å to make room for one, and how fast such a form arises is unknown. The learned potential followed up only the first round of those starts, and only where that gave a new or lower form. A hop moves an O or H by over 1.5 Å to another site, or changes what an H is bonded to. It keeps any trapped electrons at every minimum and saddle on its way, and in r²SCAN has a barrier back of at least 0.15 eV. Its barrier is r²SCAN's highest saddle over the start, with no zero-point energy or correction for images. Where it has several, those within 0.1 eV of that one were tested too, and some lower ones, as where its prefactor is large. Its rate adds the waiting time over any of them that lengthens the wait by a quarter or more in some method. An untested one may still be the slowest. A rate is along that one way, and counts no time in any minimum but the start. A hop's end may fall further. A single hop may be undone, so these aren't the activation energies of diffusion. Climbing-image nudged elastic bands (NEBs) ran towards the likeliest neighbouring minima. A saddle was sought at each hump, and any that converged was relaxed down both sides, until saddles, or NEBs with no hump, joined the two ends, or a few rounds had run. The lowest hops found are given, with each sort of end in turn. Rates are from harmonic transition-state theory with quantum modes and no thermal expansion, times Skodje and Truhlar's tunnelling factor for a parabolic barrier. A prefactor is one saddle's rate divided by exp(−barrier/kT), so it includes the zero-point energy, which the barrier leaves out. Every method's rate has r²SCAN's prefactor, in which any other mode within 15 cm⁻¹ of zero counts as 15. The modes are the whole cell's, at the lower cutoff. Structures and charges are r²SCAN's. In, Ga and Zn count as bonded to O within 2.65, 2.35 and 2.5 Å, and to H within 2.45, 2.2 and 2.25. A bond to O is broken or made if it passes that by 0.15 Å on both sides. Coordinates are in Å from the O, the vacant site, the H or the middle of two H.", "film's_making": "The film is modelled by 8 cubic, periodic and stoichiometric cells of 180 atoms, with no surface and no hydrogen of their own. A learned potential cooled each from a melt, at 10 K/ps from 1,900 to 700 K, at no pressure. r²SCAN relaxed the cells to zero pressure, though a cube keeps a shear stress of about 1 GPa, and aged them: it put a vacancy (neutral, and +2) or a proton at each O, or a hydride beside each metal atom, relaxed, undid that and relaxed again, and kept any form that was over 0.04 eV lower with no O–O or metal–metal bond. A wider search can still find lower ones. A sputtered or ALD film isn't made so, and its structure may differ.", "known_errors": "At 34 sites r²SCAN's search was repeated with twice the effort and another seed. Of their 50 lowest barriers, 37 stayed within 0.05 eV. The rest moved by a median of 24%, and three several-fold, mostly as the defect began in another form. At the full cutoff and with opposite finite differences, 12 hops' r²SCAN prefactors moved by 0.08 of a decade (root mean square; 20%), but the harmonic approximation itself wasn't tested. Converged again in cells eight times as large, in r²SCAN at the lower cutoff, 61 barriers moved by 0.10 eV (root mean square; 12% of their mean), and most where the defect rearranges the film widely. Nine more had saddles whose filled level lay over r²SCAN's conduction edge or within 0.3 eV of it, and at least four of those ionised. Even with their electrons kept at the defect, the nine fell by 25% on average (17% in HSE06 at those structures), and two by over 75%. At the same structures, 31 r²SCAN barriers differed in VASP by 0.05 eV (root mean square; 6%). Against the RPA at the same structures, 36 barriers of defects with H were on average 12% lower in r²SCAN, and 7 to 8% in HSE06 and DD-PBE0, while HISS's scattered by 12%. For 24 of bare vacancies, the root mean square difference was 5% in HSE06 and DD-PBE0, 10% in r²SCAN and 14% in HISS.", "lab_check": "We found no measured barrier or rate that is known to be this defect's, so these values are unchecked. Models of films' anneals and transistors' drift that were built on like calculations have missed their tests against measurements.", "cell": {"atoms": "In12 Ga60 O108", "side_Å": 12.94, "film's_density_g/cm³": 5.5}, "site": "cell 7, site 94 (Ga3), an O that was chosen at random, apart from its cell's others", "charges": [{"charge": "+1", "start": {"vacant_O_site_in_the_perfect_film": {"its_metals_(and_how_many_O_each_has)": "Ga at 1.83 Å (5 O), Ga at 1.95 Å (6 O), Ga at 1.95 Å (5 O)", "Bader_charge_e": -1.33, "electron's_potential_energy_over_the_mean_at_O_eV": 0.34}, "hydrogen_is": "H on metal", "hydrogen": [{"nearest_O_Å": 2.549, "its_metals": "Ga at 1.58 Å (4 O), Ga at 2.15 Å (5 O)", "Bader_charge_e": -0.44}]}, "search": "36 relaxations at neighbouring places, 26 NEBs and 28 saddles", "ionising": "It can give electrons to the conduction band, as it becomes a hydroxyl. In r²SCAN the lowest such way found has its top 2.21 eV over the start. That is only an upper bound, and has no rate, since the band lies well over its true edge at this k-point.", "hops": [{"hop": "from H on metal to a hydroxyl", "saddles_on_the_way": 1, "H_moves_Å": [1.39], "film's_change": {"furthest_move": "O by 0.41 Å", "bonds_broken": "1 Ga–O"}, "saddle": {"its_unstable_mode_moves_most": "H", "hydrogen": [{"nearest_O_Å": 1.317, "next_O_Å": 2.62, "between_those_O_Å": 3.11, "nearest_O's_metals": "Ga at 1.85 Å (4 O), In at 2.27 Å (6 O), In at 2.46 Å (6 O)", "its_metals": "Ga at 1.82 Å (3 O)", "Bader_charge_e": 0.1}], "atoms_within_3.5_Å_of_the_moving_H_xyz": "H 0.00 0.00 0.00; O 1.25 0.36 -0.20; Ga -1.37 -1.19 -0.07; Ga 1.68 0.45 1.60; Ga -1.13 1.81 1.49; O -0.52 -1.05 -2.34; O -0.25 2.67 0.06; O -0.27 -2.74 -0.18; In 1.70 -0.99 -1.97; O 0.60 1.66 2.45; Ga -0.81 0.66 -2.95; In 1.33 2.58 -1.26; O -2.72 1.57 0.37; O 1.05 1.07 -2.89; O 2.41 -2.19 -0.39; O -1.95 0.62 2.76", "imaginary_wavenumber_cm⁻¹": 1239}, "end": {"hydrogen_is": "a hydroxyl", "hydrogen": [{"nearest_O_Å": 1.003, "next_O_Å": 2.48, "between_those_O_Å": 2.77, "nearest_O's_metals": "Ga at 1.88 Å (4 O), In at 2.33 Å (6 O), In at 2.61 Å (6 O)", "Bader_charge_e": 0.5}], "trapped_electrons": {"of_the_highest_filled_level": "Ga with 3 O has 31% (and gains 0.97 e)"}}, "end_over_the_start_eV": {"r²SCAN": 0.89, "HSE06": 0.83, "DD-PBE0": 0.89, "HISS": 1.03, "HSE06, relaxed": 0.82}, "barrier_eV": {"r²SCAN": 1.17, "HSE06": 1.21, "DD-PBE0": 1.28, "HISS": 1.44, "HSE06, relaxed": 1.21}, "barrier's_range_across_methods": {"eV": 0.27, "percent_of_their_mean": 22}, "zero-point_change_eV": -0.08, "rates": {"100 °C": {"prefactor_THz": 330.0, "log10_of_the_rate_per_second": {"r²SCAN": -1.2, "HSE06": -1.8, "DD-PBE0": -2.8, "HISS": -4.9, "HSE06, relaxed": -1.8}, "range_in_decades": 3.7, "H's_rate_over_D's": 3.3}, "250 °C": {"prefactor_THz": 120.0, "log10_of_the_rate_per_second": {"r²SCAN": 2.8, "HSE06": 2.4, "DD-PBE0": 1.8, "HISS": 0.2, "HSE06, relaxed": 2.4}, "range_in_decades": 2.6, "H's_rate_over_D's": 2.2}, "400 °C": {"prefactor_THz": 82.0, "log10_of_the_rate_per_second": {"r²SCAN": 5.2, "HSE06": 4.9, "DD-PBE0": 4.3, "HISS": 3.1, "HSE06, relaxed": 4.9}, "range_in_decades": 2.0, "H's_rate_over_D's": 1.8}}}, {"hop": "from H on metal to a hydroxyl", "saddles_on_the_way": 3, "H_moves_Å": [2.29], "film's_change": {"furthest_move": "Ga by 1.06 Å", "move_over_0.5_Å": "1 Ga", "bonds_broken": "2 Ga–O"}, "saddle": {"its_unstable_mode_moves_most": "H", "hydrogen": [{"nearest_O_Å": 1.139, "next_O_Å": 1.36, "between_those_O_Å": 2.49, "nearest_O's_metals": "Ga at 1.90 Å (4 O), Ga at 1.97 Å (5 O), Ga at 2.11 Å (5 O)", "Bader_charge_e": 0.61}], "atoms_within_3.5_Å_of_the_moving_H_xyz": "H 0.00 0.00 0.00; O 0.10 1.08 0.35; O -0.31 -1.26 -0.41; Ga -1.85 -0.50 -1.17; Ga -1.20 0.97 1.82; Ga 1.88 -1.41 0.43; O -2.40 0.15 0.57; Ga -0.04 2.45 -0.97; Ga 1.82 1.37 1.53; O 0.64 0.41 2.79; O -1.37 0.59 -2.61; O 0.55 -2.58 1.69; O 1.11 1.92 -2.37; Ga -0.64 -3.17 0.33; O 2.42 -1.29 -2.13; O 2.65 2.27 0.10; O -1.85 2.76 -1.11", "imaginary_wavenumber_cm⁻¹": 565}, "end": {"hydrogen_is": "a hydroxyl", "hydrogen": [{"nearest_O_Å": 0.975, "next_O_Å": 1.97, "between_those_O_Å": 2.87, "nearest_O's_metals": "Ga at 1.89 Å (4 O), Ga at 2.04 Å (5 O)", "Bader_charge_e": 0.58}], "trapped_electrons": {"of_the_highest_filled_level": "Ga with 2 O has 35% (and gains 1.14 e)"}}, "end_over_the_start_eV": {"r²SCAN": 0.83, "HSE06": 0.77, "DD-PBE0": 0.82, "HISS": 0.96, "HSE06, relaxed": 0.76}, "barrier_eV": {"r²SCAN": 1.46, "HSE06": 1.44, "DD-PBE0": 1.53, "HISS": 1.79, "HSE06, relaxed": 1.43}, "barrier's_range_across_methods": {"eV": 0.36, "percent_of_their_mean": 24}, "zero-point_change_eV": -0.04, "other_saddles_that_slow_it": [{"over_r²SCAN's_highest_eV": {"r²SCAN": -0.03, "HSE06": -0.01, "DD-PBE0": -0.05, "HISS": -0.17}, "imaginary_wavenumber_cm⁻¹": 872, "zero-point_change_eV": -0.04, "prefactor_THz": {"100 °C": 20.0, "250 °C": 15.0, "400 °C": 14.0}}, {"over_r²SCAN's_highest_eV": {"r²SCAN": -0.04, "HSE06": -0.08, "DD-PBE0": -0.11, "HISS": -0.19}, "imaginary_wavenumber_cm⁻¹": 63, "zero-point_change_eV": 0.07, "prefactor_THz": {"100 °C": 1.4, "250 °C": 3.2, "400 °C": 4.9}}], "rates": {"100 °C": {"prefactor_THz": 59.0, "log10_of_the_rate_per_second": {"r²SCAN": -7.1, "HSE06": -6.5, "DD-PBE0": -7.4, "HISS": -10.5, "HSE06, relaxed": -6.4}, "range_in_decades": 4.1, "H's_rate_over_D's": 0.6}, "250 °C": {"prefactor_THz": 52.0, "log10_of_the_rate_per_second": {"r²SCAN": -1.3, "HSE06": -1.0, "DD-PBE0": -1.6, "HISS": -3.7, "HSE06, relaxed": -0.9}, "range_in_decades": 2.8, "H's_rate_over_D's": 0.9}, "400 °C": {"prefactor_THz": 49.0, "log10_of_the_rate_per_second": {"r²SCAN": 1.8, "HSE06": 2.1, "DD-PBE0": 1.6, "HISS": 0.1, "HSE06, relaxed": 2.2}, "range_in_decades": 2.1, "H's_rate_over_D's": 1.0}}, "notes": ["Its rates, and H's over D's (in r²SCAN), count the other saddles given too, while the barrier and the prefactor beside them are those of r²SCAN's highest alone. A height over it is from single points at both saddles, as the search left them, with spin tested only at a narrow gap. Relaxed HSE06 takes HSE06's."]}, {"hop": "H moves among the metals", "saddles_on_the_way": 4, "H_moves_Å": [4.25], "film's_change": {"furthest_move": "O by 1.66 Å", "move_over_0.5_Å": "7 O and 1 Ga", "bonds_broken": "2 Ga–O", "bonds_made": "1 In–O and 6 Ga–O"}, "saddle": {"its_unstable_mode_moves_most": "H", "hydrogen": [{"nearest_O_Å": 2.301, "its_metals": "Ga at 1.76 Å (4 O), Ga at 1.91 Å (4 O)", "Bader_charge_e": -0.46}], "atoms_within_3.5_Å_of_the_moving_H_xyz": "H 0.00 0.00 0.00; Ga 1.04 0.80 -1.17; Ga 0.78 -1.56 0.76; O 2.01 -0.90 -0.65; O 0.08 2.34 -0.52; O -0.17 -2.61 -0.46; O -0.11 -1.53 2.38; O -2.41 -1.27 1.08; O -2.68 1.42 -0.25; O -0.40 -1.14 -2.93; Ga -1.93 -2.58 -0.11; O 2.81 1.55 -0.72; Ga -1.62 2.54 -1.41; Ga 0.77 -2.52 -2.15; Ga 0.44 3.25 1.03; Ga 3.45 -0.05 0.11; Ga -2.50 1.85 1.51", "imaginary_wavenumber_cm⁻¹": 177}, "end": {"hydrogen_is": "H on metal", "hydrogen": [{"nearest_O_Å": 2.624, "its_metals": "Ga at 1.57 Å (4 O)", "Bader_charge_e": -0.43}]}, "end_over_the_start_eV": {"r²SCAN": 0.75, "HSE06": 0.81, "DD-PBE0": 0.87, "HISS": 1.04, "HSE06, relaxed": 0.81}, "barrier_eV": {"r²SCAN": 1.55, "HSE06": 1.58, "DD-PBE0": 1.62, "HISS": 1.79, "HSE06, relaxed": 1.57}, "barrier's_range_across_methods": {"eV": 0.24, "percent_of_their_mean": 15}, "zero-point_change_eV": -0.04, "rates": {"100 °C": {"prefactor_THz": 11.0, "log10_of_the_rate_per_second": {"r²SCAN": -7.9, "HSE06": -8.3, "DD-PBE0": -8.8, "HISS": -11.2, "HSE06, relaxed": -8.1}, "range_in_decades": 3.3, "H's_rate_over_D's": 1.3}, "250 °C": {"prefactor_THz": 8.9, "log10_of_the_rate_per_second": {"r²SCAN": -2.0, "HSE06": -2.3, "DD-PBE0": -2.7, "HISS": -4.3, "HSE06, relaxed": -2.1}, "range_in_decades": 2.3, "H's_rate_over_D's": 1.2}, "400 °C": {"prefactor_THz": 7.9, "log10_of_the_rate_per_second": {"r²SCAN": 1.3, "HSE06": 1.1, "DD-PBE0": 0.8, "HISS": -0.5, "HSE06, relaxed": 1.2}, "range_in_decades": 1.8, "H's_rate_over_D's": 1.2}}}]}], "note_on_the_runs": "A run of rough relaxations has up to four, with the time of all and the steps of the longest.", "run_times": ["rough r²SCAN relaxations of a search, in our DFT code, 9 runs (180 atoms): 460 to 1,161 s each on 4 vCPUs (AMD EPYC, Intel Xeon).", "rough r²SCAN bands, with their saddles and descents, in our DFT code, 26 runs (180 atoms): 239 to 2,484 s each on 4 vCPUs (AMD EPYC, Intel Xeon).", "r²SCAN saddle search and single point, in our DFT code, 4 runs (180 atoms): 233 to 386 s each on 8 vCPUs (AMD EPYC, Intel Xeon).", "single points in HSE06, DD-PBE0, HISS, with the search for lower states, in our DFT code, 6 runs (180 atoms): 42 to 55 s each on one H100.", "HSE06 saddle search and single point, in our DFT code, 3 runs (180 atoms): 30 to 34 s each on one H100.", "r²SCAN relaxation and single point, in our DFT code, 3 runs (180 atoms): 212 to 575 s each on 8 vCPUs (AMD EPYC, Intel Xeon).", "HSE06 relaxation and single point, in our DFT code, 3 runs (180 atoms): 27 to 32 s each on one H100.", "the whole cell's rough r²SCAN force constants, by finite differences, in our DFT code, 6 runs (180 atoms): 209 to 249 s each on one H100.", "single points in r²SCAN, HSE06, DD-PBE0, HISS, with the search for lower states, in our DFT code, 3 runs (180 atoms): 45 to 74 s each on one H100."]}